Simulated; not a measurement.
{"material": "P-6m2 GaSe(0001) on Fd-3m Si(111)", "family": "junctions of semiconductors and insulators", "design": {"substrate": "Si", "film": "GaSe", "fit": 1}, "method": "One abrupt interface between two stoichiometric slabs in vacuum, at 0 K, with the film strained to the substrate. Indices are on the axes of each space group's standard setting. Each crystal was relaxed beforehand in r²SCAN+rVV10 in VASP. The learned potential PET-MAD ranked its faces and endings, and with D3 chose the arrangement, and but for magnetic metals and some other magnets set the film's thinning and inner displacements and each slab's far face, which DFT holds as they are. r²SCAN+rVV10 in our DFT code (PAW, 480 eV, dipole correction) relaxed up to 6 Å on each side of the interface, and the same atoms of each slab alone, for up to three pairs of endings. The values are those of the pair with the highest work of separation less the cost of its two cuts, which is the potential's less what the bare slabs gain in DFT. A bare slab of diamond, Si, Ge or SiC is then run again, as a single point, from parallel spins on its atoms that lack a fourth neighbour. If that lowers it by over 0.02 J/m², the joined cell is run from the same start. A cell that spin lowers by over 0.005 J/m², and leaves with a force of over 0.3 eV/Å, is relaxed again with it, and each cell's lowest state counts. That is done for the first pair of endings, and for any other that trails it by less than the first's bare slabs gain plus 0.15 J/m², and their ranking then counts each joined cell's gain too. Band edges are those of the unstrained bulk crystals in HSE06, plus any spin–orbit shift, lined up by the atoms' potentials in each slab's middle, and followed to the interface along any field there. The spin–orbit shifts of GaSe are from r²SCAN in VASP.", "check_against_measurements": {"summary": "The valence offsets were compared with published measurements on 103 pairs, whatever face was measured, and the conduction offsets on 40, many of them derived from measured gaps. They were 0.91 and 0.93 eV off (root mean square). Half of the valence offsets were within 0.38 eV, but 19 missed by over 1 eV, and the worst by 3.9 eV. Sorted afterwards, those with a face that is said to be made neutral by a partly filled plane, or with a warning of a field, did no better than predicting no change, and those with a gap of over 6 eV were about 1.2 eV off. The work and the dipole are unchecked. About a fifth of the library was added after this comparison: most of its magnets, ordered alloys and semimetals, every crystal of over 24 atoms, and those with Pr, Nd or a noble gas.", "properties": {"valence offset": {"bar": "missed, with a mean error in a change of 0.92 eV, against a bar of 0.35 and 1.76 for predicting no change", "least_change_taken_as_resolved": "0.95 eV"}, "conduction offset": {"bar": "missed, with a mean error in a change of 0.70 eV, against a bar of 0.35 and 1.42 for predicting no change", "least_change_taken_as_resolved": "0.95 eV"}}}, "known_limit": "Our DFT code often warns that a k-mesh, which is shifted off Γ, lacks the crystal's symmetry. For 107 bulk crystals with that warning, the HSE06 gaps were within 0.1 eV of VASP's. Its effect on the slabs is untested.", "warnings": ["Nothing tests how far the two crystals would react in time, or whether this interface could be grown. Other faces, endings or oxygen contents can give very different values."], "caution": "Some of these results are doubtful; see the notes after them.", "substrate": {"formula": "Si", "space_group": "Fd-3m", "lattice_lengths_A": [5.431, 5.431, 5.431], "face": "(111)", "cells_in_the_ending": 1, "outer_planes_before_relaxing": "Si, Si at 0.8 Å", "hse06_gap_eV": 1.12, "r2scan_rvv10_gap_without_spin_orbit_coupling_eV": 0.72, "spin_orbit_coupling_included": false, "bare_ionisation_energy_eV": 5.18, "bare_electron_affinity_eV": 4.07}, "film": {"formula": "GaSe", "space_group": "P-6m2", "lattice_lengths_A": [3.76, 3.76, 16.028], "face": "(0001)", "cells_in_the_ending": 1, "outer_planes_before_relaxing": "Se, Ga at 1.2 Å", "on_the_relaxed_bare_face": "each element's outermost atom lies at a depth of 0.0 Å for Se and 1.1 Å for Ga", "note": "The lattice lengths are the unstrained crystal's, and the bare levels the strained film's.", "hse06_gap_eV": 1.78, "r2scan_rvv10_gap_without_spin_orbit_coupling_eV": 1.39, "spin_orbit_coupling_included": true, "bare_ionisation_energy_eV": 5.47, "bare_electron_affinity_eV": 3.69}, "fit": "1 cell of GaSe(0001) on 1 of Si(111), with [2-1-10] along [10-1], in 12.8 Å² and 33 atoms; the film is strained by +2.1% and +2.1% in the plane and −1.2% along its normal", "values": {"valence_offset_eV": null, "conduction_offset_eV": null, "work_of_separation_J_per_m2": null, "shortest_distance_across_A": null, "interface_dipole_eV": null, "alignment": null}, "standard_errors": {"valence_offset_eV": null, "conduction_offset_eV": null}, "definitions": {"valence_offset_eV": "The film's valence edge less the substrate's.", "conduction_offset_eV": "The film's conduction edge less the substrate's.", "work_of_separation_J_per_m2": "The energy to part the interface into two relaxed slabs, with the film still strained.", "shortest_distance_across_A": "The shortest distance between an atom of the substrate and one of the film.", "interface_dipole_eV": "How far joining raises the film's levels against the substrate's, from where a common vacuum level puts them.", "standard_errors": "Rough allowances for tied endings, a field in a slab, charge in r²SCAN's bands or a semimetal's gap on the k-mesh. They aren't statistical, and leave out the method's own error."}, "search": ["Si ends, before relaxing and in one cell of its face, in Si, Si at 0.8 Å", "GaSe ends, before relaxing and in one cell of its face, in Se, Ga at 1.2 Å", "the far face of Si, away from the interface, is capped with hydrogen, which the count of atoms includes"], "other_endings": null, "bonding": null, "structure": {"cell_A": [[3.84, 0.0, 0.0], [-1.92, 3.326, 0.0], [0.0, 0.0, 69.12]], "symbols": "Si Si Si Si Si Si Si Si Si Si Si Si Si Si Si Si H Se Ga Ga Se Se Ga Ga Se Se Ga Ga Se Se Ga Ga Se", "substrate_atoms": 17, "positions_from_the_learned_potential_A": [[0.01, 0.0, 8.43], [1.93, 1.11, 9.18], [1.93, 1.11, 11.53], [0.01, 2.22, 12.31], [-0.0, 2.22, 14.66], [0.0, 0.0, 15.44], [0.0, 0.0, 17.79], [1.92, 1.11, 18.58], [1.92, 1.11, 20.93], [0.0, 2.22, 21.71], [0.0, 2.22, 24.06], [0.0, 0.0, 24.85], [1.91, 3.32, 27.2], [1.91, 1.1, 27.98], [1.9, 1.1, 30.34], [-0.02, 2.21, 31.08], [0.01, 0.01, 6.93], [1.95, 1.06, 62.19], [0.03, 2.17, 61.06], [0.03, 2.17, 58.62], [1.95, 1.06, 57.49], [1.94, 3.28, 54.26], [1.94, 1.06, 53.14], [1.94, 1.05, 50.7], [1.94, 3.27, 49.57], [1.95, 1.07, 46.34], [0.03, 2.18, 45.22], [0.03, 2.17, 42.78], [1.95, 1.06, 41.66], [1.94, 3.28, 38.43], [1.94, 1.06, 37.3], [1.94, 1.06, 34.85], [1.94, 3.27, 33.72]], "relaxed_positions_A": [[0.01, 0.0, 8.43], [1.93, 1.11, 9.18], [1.93, 1.11, 11.53], [0.01, 2.22, 12.31], [0.0, 2.22, 14.66], [0.0, 0.0, 15.44], [0.0, 0.0, 17.79], [1.92, 1.11, 18.58], [1.92, 1.11, 20.93], [0.0, 2.22, 21.71], [0.0, 2.22, 24.06], [0.0, 0.0, 24.85], [1.94, 3.31, 27.21], [1.94, 1.1, 27.99], [1.93, 1.09, 30.36], [0.0, 2.2, 31.06], [0.01, 0.01, 6.93], [1.92, 1.09, 62.12], [-0.01, 2.19, 60.99], [-0.0, 2.2, 58.55], [1.92, 1.09, 57.42], [1.9, 3.3, 54.19], [1.91, 1.08, 53.07], [1.91, 1.08, 50.63], [1.91, 3.29, 49.5], [1.91, 1.09, 46.27], [-0.01, 2.2, 45.15], [-0.0, 2.2, 42.71], [1.92, 1.09, 41.59], [1.9, 3.3, 38.36], [1.91, 1.08, 37.24], [1.89, 1.09, 34.79], [1.89, 3.31, 33.65]], "largest_force_eV_per_A": 0.021}, "spins_of_the_dangling_bonds": ["from a start with parallel spins, and in our DFT code's spheres, the one atom with a dangling bond on Si's joining face keeps 0.24 µB when it's bare, and next to none in the joined cell", "spin on the dangling bonds of its joining face lowers Si's bare slab by 0.20 J/m², once it's relaxed again", "starting the dangling bonds with spin lowers the joined cell by next to nothing"], "notes_on_the_results": {"warnings": ["Alone, the slab of Si isn't fully reconstructed, and only its spins keep states out of the depths of its gap. Its bare levels, the dipole and the work may therefore be far from a real surface's, and so may the line-up where the crystals hardly bond.", "The joined cell has next to no gap in r²SCAN, so the offsets depend on how the states there are filled.", "The dangling bonds' spins were started only in the collinear ways that the method names, on structures that were found without them. r²SCAN often favours magnetism too much, and the real face may have none.", "Another pair of endings ties with the first, in this ranking, in that before the spins were tried, or in the potential's alone, so its values could have come first."], "why_null": "Values of valence_offset_eV, conduction_offset_eV, work_of_separation_J_per_m2, shortest_distance_across_A, interface_dipole_eV, alignment, other_endings and bonding that aren't known to be sound are left out."}, "run_times": ["structure search with the learned potential PET-MAD and D3 (33 atoms): 74 s on 16 vCPUs (AMD EPYC).", "r²SCAN+rVV10 potentials and edges of a bulk crystal in our DFT code, 2 runs (2 to 8 atoms): 5 s each on 16 vCPUs (AMD EPYC, Intel Xeon).", "HSE06 band edges of a bulk crystal in our DFT code, 2 runs (2 to 8 atoms): 6 to 9 s each on 16 vCPUs (AMD EPYC, Intel Xeon).", "r²SCAN+rVV10 relaxation of a slab in our DFT code, 5 runs (16 to 33 atoms): 17 to 92 s each on 16 vCPUs (AMD EPYC, Intel Xeon).", "r²SCAN+rVV10 single point of a slab in our DFT code, 5 runs (16 to 33 atoms): 7 to 43 s each on 16 vCPUs (AMD EPYC, Intel Xeon).", "r²SCAN+rVV10 single point of a slab, from further starts of its spins, in our DFT code, 4 runs (17 to 33 atoms): 16 to 244 s each on 16 vCPUs (Intel Xeon).", "r²SCAN+rVV10 relaxation of a slab, from further starts of its spins, in our DFT code (17 atoms): 50 s on 16 vCPUs (AMD EPYC).", "HSE06 band edges of Si, at listed points and over the zone, in our DFT code (2 atoms): 7 s on 16 vCPUs (AMD EPYC).", "HSE06 band edges of GaSe, at listed points and over the zone, in our DFT code (8 atoms): 20 s on 16 vCPUs (AMD EPYC)."]}